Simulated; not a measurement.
{"material": "Fd-3m LaRu₂(111) on P4₂/mnm MgF₂(101)", "family": "metals on semiconductors and insulators", "design": {"substrate": "MgF2", "film": "LaRu2", "fit": 1}, "method": "One abrupt interface between two stoichiometric slabs in vacuum, at 0 K, with the film strained to the substrate. Indices are on the axes of each space group's standard setting. Each crystal was relaxed beforehand in r²SCAN+rVV10 in VASP. The learned potential PET-MAD ranked its faces and endings, and with D3 chose the arrangement, and but for magnetic metals and some other magnets set the film's thinning and inner displacements and each slab's far face, which DFT holds as they are. r²SCAN+rVV10 in our DFT code (PAW, 480 eV, dipole correction) relaxed up to 6 Å on each side of the interface, and the same atoms of each slab alone, for up to three pairs of endings. The values are those of the pair with the highest work of separation less the cost of its two cuts, which is the potential's less what the bare slabs gain in DFT. Band edges are those of the unstrained bulk crystals in HSE06, plus any spin–orbit shift from r²SCAN in VASP, lined up by the atoms' potentials in each slab's middle, and followed to the interface along any field there.", "check_against_measurements": {"summary": "The barriers were compared with published measurements on 249 pairs, whatever face was measured and with a pair's two barriers related by its measured gap, and were 0.45 eV off for electrons and 0.53 for holes (root mean square), with the largest misses on wide gaps. Their differences between two substrates under one metal beat predicting none, though for electrons only narrowly without the gaps of over 5 eV, but those between two metals on one substrate didn't: they were 0.44 eV off against 0.38, though 70% of those measured at 0.2 eV or more had the right sign. The works were compared with those of 62 pairs, mostly from liquid drops on ceramics or glass and then raised by 28% (the median by which the solid metals' calculated surface energies exceed their liquids' measured surface tensions), and were 0.76 J/m² too high on average, most of all on nitrides, SiC and diamond, and their differences were worse than predicting none (1.04 against 0.54 J/m²). The dipole is unchecked. Where two metals' barriers were calculated to differ by 0.65 eV or more, the measured difference was typically a third of that, so a ranking of metals is the calculation's, and may not hold in real contacts. The 25 electron barriers that were calculated at 0.6 eV or less, with 1.5 eV or more for holes, were 0.5 eV too low on average. About a fifth of the library was added after this comparison: most of its magnets, ordered alloys and semimetals, every crystal of over 24 atoms, and those with Pr, Nd or a noble gas. Eleven electron barriers with those metals, seven of them Cr's, were then 0.77 eV off, or 0.43 without Cr on BN, which was 2.2 eV too low. Three more were stopped unfinished.", "properties": {"electron barrier": {"bar": "missed, with an error in a change of substrate of 0.63 eV, against a bar of 0.40 and 1.31 for predicting no change", "least_change_taken_as_resolved": "0.65 eV"}, "hole barrier": {"bar": "missed, with an error in a change of substrate of 0.80 eV, against a bar of 0.40 and 1.71 for predicting no change", "least_change_taken_as_resolved": "0.8 eV"}}, "failed": {"a barrier's change between two metals on one substrate": "an error of 0.44 eV, against a bar of 0.40 and 0.38 for predicting no change", "work of separation": "an error in a change of 1.04 J/m², against a bar of 0.45 and 0.54 for predicting no change"}}, "known_limit": "Against measurements of liquid metals on crystals with a gap, this method's works of separation did worse than predicting no change. They are those of ideal, clean faces, and can be many times the measured ones, above all on diamond, SiC and nitrides.", "warnings": ["Nothing tests how far the two crystals would react in time, or whether this interface could be grown. Other faces, endings or oxygen contents can give very different values."], "substrate": {"formula": "MgF2", "space_group": "P4_2/mnm", "lattice_lengths_A": [4.586, 4.586, 3.027], "face": "(101)", "cells_in_the_ending": 1, "outer_planes_before_relaxing": "F₂, Mg₂ at 0.8 Å, F₂ at 1.5 Å, F₂ at 2.5 Å", "on_the_relaxed_bare_face": "each element's outermost atom lies at a depth of 0.0 Å for F and 0.8 Å for Mg", "hse06_gap_eV": 9.63, "r2scan_rvv10_gap_without_spin_orbit_coupling_eV": 8.14, "spin_orbit_coupling_included": false, "bare_ionisation_energy_eV": 10.64, "bare_electron_affinity_eV": 1.01}, "film": {"formula": "LaRu2", "space_group": "Fd-3m", "lattice_lengths_A": [7.657, 7.657, 7.657], "face": "(111)", "cells_in_the_ending": 1, "outer_planes_before_relaxing": "Ru, La at 0.6 Å, Ru₃ at 2.2 Å", "on_the_relaxed_bare_face": "each element's outermost atom lies at a depth of 0.0 Å for La and 0.0 Å for Ru", "note": "The lattice lengths are the unstrained crystal's, and the bare levels the strained film's.", "bare_work_function_eV": 2.82}, "fit": "2 cells of LaRu₂(111) on 2 of MgF₂(101), with [10-1] along [10-1], in 50.4 Å² and 132 atoms; the film is strained by +1.5% and −2.2% in the plane and +1.1% along its normal", "values": {"electron_barrier_eV": 1.91, "hole_barrier_eV": 7.72, "work_of_separation_J_per_m2": 0.8, "shortest_distance_across_A": 2.59, "interface_dipole_eV": -0.1}, "standard_errors": {}, "definitions": {"electron_barrier_eV": "The substrate's conduction edge less the Fermi level.", "hole_barrier_eV": "The Fermi level less the substrate's valence edge.", "work_of_separation_J_per_m2": "The energy to part the interface into two relaxed slabs, with the film still strained.", "shortest_distance_across_A": "The shortest distance between an atom of the substrate and one of the film.", "interface_dipole_eV": "How far joining raises the film's levels against the substrate's, from where a common vacuum level puts them."}, "search": ["the learned potential PET-MAD, with D3's dispersion, relaxed 32 placings of 2 pairs of endings, and has a work of separation of 0.93 J/m² for this one", "MgF₂ ends, before relaxing and in one cell of its face, in F₂, Mg₂ at 0.8 Å, F₂ at 1.5 Å, F₂ at 2.5 Å", "LaRu₂ ends, before relaxing and in one cell of its face, in Ru, La at 0.6 Å, Ru₃ at 2.2 Å"], "other_endings": ["in the same DFT with LaRu₂ ending in La, Ru₃ at 1.7 Å, which ranks 0.28 J/m² behind: electron barrier 1.17 eV, hole barrier 8.46 eV, dipole −0.08 eV and work of separation 0.60 J/m², with a bare work function of 2.09 eV for LaRu₂ and La–F nearest across (its joined cell's furthest atom, of La, moved 0.55 Å)"], "bonding": "shortest distance across 2.59 Å (La–F, the film's atom first); contacts within 1.17 times their covalent radii and 0.7 Å of both atoms' shortest: La–F 7.9 per nm² at 2.59–2.64 Å, Ru–Mg 2.0 per nm² at 3.01 Å", "structure": {"cell_A": [[0.0, 5.495, 0.0], [-9.173, 0.0, 0.0], [0.0, 0.0, 48.0]], "symbols": "F F Mg Mg F F F F Mg Mg F F F F Mg Mg F F F F Mg Mg F F F F Mg Mg F F F F Mg Mg F F F F Mg Mg F F F F Mg Mg F F F F Mg Mg F F F F Mg Mg F F F F Mg Mg F F F F Mg Mg F F F F Mg Mg F F F F Mg Mg F F F F Mg Mg F F F F Mg Mg F F La Ru Ru Ru La Ru La Ru Ru Ru La Ru La Ru Ru Ru La Ru La Ru Ru Ru La Ru La Ru Ru Ru La Ru La Ru Ru Ru La Ru", "substrate_atoms": 96, "positions_from_the_learned_potential_A": [[-3.21, 5.0, 7.06], [-3.68, 2.26, 7.06], [-4.46, 0.72, 7.84], [-2.42, 3.47, 7.84], [-1.4, 1.84, 8.51], [-0.9, 4.58, 8.51], [-3.2, 3.35, 9.63], [-3.68, 0.6, 9.63], [-4.61, 4.5, 10.35], [-2.27, 1.75, 10.34], [-1.4, 0.16, 11.11], [-0.9, 2.9, 11.11], [-3.2, 1.68, 12.12], [-3.68, 4.43, 12.12], [-4.59, 2.84, 12.88], [-2.29, 0.09, 12.88], [-1.39, 4.0, 13.65], [-0.9, 1.25, 13.65], [-3.2, 0.01, 14.65], [-3.68, 2.76, 14.65], [-4.59, 1.17, 15.41], [-2.29, 3.92, 15.41], [-1.39, 2.33, 16.18], [-0.9, 5.08, 16.18], [-3.2, 3.84, 17.17], [-3.68, 1.1, 17.17], [-4.59, 5.0, 17.94], [-2.29, 2.25, 17.94], [-1.39, 0.66, 18.7], [-0.9, 3.41, 18.7], [-3.2, 2.18, 19.7], [-3.68, 4.92, 19.7], [-4.59, 3.33, 20.46], [-2.29, 0.59, 20.46], [-1.38, 4.5, 21.28], [-0.94, 1.77, 21.26], [-3.19, 0.48, 22.29], [-3.66, 3.24, 22.26], [-4.54, 1.65, 23.0], [-2.29, 4.38, 23.04], [-1.41, 2.82, 23.88], [-0.91, 0.07, 23.77], [-3.24, 4.34, 24.94], [-3.73, 1.57, 24.92], [-4.72, 5.46, 25.6], [-2.28, 2.72, 25.72], [-1.27, 1.13, 26.31], [-0.89, 4.0, 26.35], [-7.79, 5.0, 7.06], [-8.26, 2.26, 7.06], [-9.04, 0.72, 7.84], [-7.01, 3.47, 7.84], [-5.99, 1.84, 8.51], [-5.48, 4.58, 8.51], [-7.78, 3.35, 9.63], [-8.27, 0.6, 9.63], [-0.02, 4.5, 10.35], [-6.86, 1.75, 10.34], [-5.98, 0.16, 11.11], [-5.48, 2.9, 11.11], [-7.78, 1.68, 12.12], [-8.27, 4.43, 12.12], [0.0, 2.84, 12.88], [-6.88, 0.09, 12.88], [-5.97, 4.0, 13.65], [-5.49, 1.25, 13.65], [-7.78, 0.01, 14.65], [-8.27, 2.76, 14.65], [0.0, 1.17, 15.41], [-6.88, 3.92, 15.41], [-5.97, 2.33, 16.18], [-5.49, 5.08, 16.18], [-7.78, 3.84, 17.17], [-8.27, 1.1, 17.17], [0.0, 5.0, 17.94], [-6.88, 2.25, 17.94], [-5.97, 0.66, 18.7], [-5.49, 3.41, 18.7], [-7.78, 2.18, 19.7], [-8.27, 4.92, 19.7], [0.0, 3.33, 20.46], [-6.88, 0.59, 20.46], [-5.96, 4.51, 21.25], [-5.49, 1.74, 21.27], [-7.8, 0.54, 22.24], [-8.28, 3.26, 22.27], [-0.05, 1.68, 22.99], [-6.89, 4.45, 22.94], [-5.89, 2.89, 23.68], [-5.56, 0.14, 23.83], [-7.77, 4.29, 24.76], [-8.24, 1.56, 24.77], [-9.15, 5.44, 25.47], [-6.79, 2.68, 25.32], [-6.02, 1.26, 26.38], [-5.69, 3.92, 26.35], [-3.87, 5.32, 40.94], [-1.95, 3.89, 39.45], [-1.97, 1.33, 39.44], [-4.38, 2.6, 39.36], [-4.23, 5.35, 37.67], [-1.2, 5.36, 37.21], [-2.74, 2.6, 36.57], [-0.55, 1.18, 34.95], [-0.58, 4.03, 34.95], [-2.93, 5.34, 34.86], [-2.91, 2.61, 33.18], [-4.5, 5.38, 32.8], [-1.42, 5.36, 32.06], [-3.83, 1.16, 30.45], [-3.83, 4.11, 30.45], [-1.35, 2.6, 30.36], [-1.53, 5.35, 28.5], [-3.05, 2.66, 28.69], [-8.46, 2.57, 40.94], [-6.53, 1.14, 39.45], [-6.56, 4.08, 39.44], [-8.97, 5.35, 39.36], [-8.82, 2.6, 37.67], [-5.78, 2.61, 37.21], [-7.32, 5.34, 36.57], [-5.13, 3.93, 34.95], [-5.16, 1.29, 34.95], [-7.51, 2.59, 34.86], [-7.51, 5.36, 33.17], [-9.09, 2.61, 32.79], [-6.05, 2.64, 32.09], [-8.41, 3.9, 30.38], [-8.41, 1.32, 30.39], [-5.96, 5.39, 30.41], [-6.01, 2.62, 28.62], [-7.63, 5.35, 28.63]], "relaxed_positions_A": [[-3.21, 5.0, 7.06], [-3.68, 2.26, 7.06], [-4.46, 0.72, 7.84], [-2.42, 3.47, 7.84], [-1.4, 1.84, 8.51], [-0.9, 4.58, 8.51], [-3.2, 3.35, 9.63], [-3.68, 0.6, 9.63], [-4.61, 4.5, 10.35], [-2.27, 1.75, 10.34], [-1.4, 0.16, 11.11], [-0.9, 2.9, 11.11], [-3.2, 1.68, 12.12], [-3.68, 4.43, 12.12], [-4.59, 2.84, 12.88], [-2.29, 0.09, 12.88], [-1.39, 4.0, 13.65], [-0.9, 1.25, 13.65], [-3.2, 0.01, 14.65], [-3.68, 2.76, 14.65], [-4.59, 1.17, 15.41], [-2.29, 3.92, 15.41], [-1.39, 2.33, 16.18], [-0.9, 5.08, 16.18], [-3.2, 3.84, 17.17], [-3.68, 1.1, 17.17], [-4.59, 5.0, 17.94], [-2.29, 2.25, 17.94], [-1.39, 0.66, 18.7], [-0.9, 3.41, 18.7], [-3.2, 2.18, 19.7], [-3.68, 4.92, 19.7], [-4.59, 3.33, 20.46], [-2.29, 0.59, 20.46], [-1.39, 4.49, 21.25], [-0.92, 1.76, 21.24], [-3.19, 0.49, 22.25], [-3.66, 3.25, 22.23], [-4.53, 1.66, 23.02], [-2.31, 4.39, 23.06], [-1.41, 2.82, 23.86], [-0.9, 0.08, 23.74], [-3.25, 4.34, 24.86], [-3.69, 1.57, 24.84], [-4.68, 5.48, 25.59], [-2.29, 2.73, 25.75], [-1.24, 1.15, 26.31], [-0.89, 4.02, 26.32], [-7.79, 5.0, 7.06], [-8.26, 2.26, 7.06], [-9.04, 0.72, 7.84], [-7.01, 3.47, 7.84], [-5.99, 1.84, 8.51], [-5.48, 4.58, 8.51], [-7.78, 3.35, 9.63], [-8.27, 0.6, 9.63], [-0.02, 4.5, 10.35], [-6.86, 1.75, 10.34], [-5.98, 0.16, 11.11], [-5.48, 2.9, 11.11], [-7.78, 1.68, 12.12], [-8.27, 4.43, 12.12], [0.0, 2.84, 12.88], [-6.88, 0.09, 12.88], [-5.97, 4.0, 13.65], [-5.49, 1.25, 13.65], [-7.78, 0.01, 14.65], [-8.27, 2.76, 14.65], [0.0, 1.17, 15.41], [-6.88, 3.92, 15.41], [-5.97, 2.33, 16.18], [-5.49, 5.08, 16.18], [-7.78, 3.84, 17.17], [-8.27, 1.1, 17.17], [0.0, 5.0, 17.94], [-6.88, 2.25, 17.94], [-5.97, 0.66, 18.7], [-5.49, 3.41, 18.7], [-7.78, 2.18, 19.7], [-8.27, 4.92, 19.7], [0.0, 3.33, 20.46], [-6.88, 0.59, 20.46], [-5.97, 4.5, 21.22], [-5.48, 1.73, 21.24], [-7.8, 0.53, 22.22], [-8.27, 3.26, 22.23], [-0.04, 1.69, 23.0], [-6.88, 4.45, 22.96], [-5.93, 2.87, 23.69], [-5.53, 0.12, 23.8], [-7.79, 4.3, 24.71], [-8.22, 1.57, 24.74], [-9.15, 5.46, 25.46], [-6.83, 2.73, 25.38], [-5.95, 1.3, 26.34], [-5.68, 3.98, 26.32], [-3.54, 5.32, 40.96], [-1.62, 3.89, 39.46], [-1.64, 1.33, 39.46], [-4.05, 2.6, 39.38], [-3.9, 5.35, 37.69], [-0.87, 5.36, 37.23], [-2.4, 2.6, 36.59], [-0.21, 1.19, 34.97], [-0.24, 4.04, 34.97], [-2.6, 5.34, 34.88], [-2.66, 2.6, 33.24], [-4.33, 5.37, 32.81], [-1.18, 5.35, 32.1], [-3.53, 1.13, 30.41], [-3.54, 4.12, 30.42], [-1.01, 2.61, 30.39], [-1.26, 5.35, 28.55], [-2.78, 2.65, 28.72], [-8.13, 2.58, 40.96], [-6.2, 1.15, 39.46], [-6.23, 4.08, 39.46], [-8.64, 5.35, 39.38], [-8.48, 2.61, 37.69], [-5.45, 2.62, 37.23], [-6.99, 5.35, 36.59], [-4.8, 3.94, 34.97], [-4.83, 1.29, 34.97], [-7.18, 2.59, 34.88], [-7.25, 5.35, 33.22], [-8.89, 2.61, 32.77], [-5.82, 2.62, 32.09], [-8.11, 3.92, 30.32], [-8.12, 1.32, 30.33], [-5.66, 5.38, 30.39], [-5.67, 2.64, 28.6], [-7.38, 5.38, 28.6]], "largest_force_eV_per_A": 0.06}, "run_times": ["structure search with the learned potential PET-MAD and D3 (132 atoms): 215 s on 16 vCPUs (Intel Xeon).", "r²SCAN+rVV10 potentials and edges of a bulk crystal in our DFT code (6 atoms): 3 s on 16 vCPUs (AMD EPYC).", "HSE06 band edges of a bulk crystal in our DFT code (6 atoms): 5 s on 16 vCPUs (Intel Xeon).", "r²SCAN+rVV10 relaxation of a slab in our DFT code, 3 runs (96 to 132 atoms): 124 to 1,095 s each on 16 vCPUs (Intel Xeon).", "r²SCAN+rVV10 single point of a slab in our DFT code, 3 runs (96 to 132 atoms): 119 to 808 s each on 16 vCPUs (Intel Xeon).", "r²SCAN+rVV10 relaxation of a slab in our DFT code, 2 runs (36 atoms): 286 to 488 s each on 16 vCPUs (Intel Xeon).", "r²SCAN+rVV10 single point of a slab in our DFT code, 2 runs (36 atoms): 174 to 237 s each on 16 vCPUs (Intel Xeon)."]}